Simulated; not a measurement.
{"material": "Fd-3m Ca₂Ta₂O₇(100) on P2₁/c La₂SiO₅(100)", "family": "junctions of semiconductors and insulators", "design": {"substrate": "La2SiO5", "film": "Ca2Ta2O7", "fit": 1}, "method": "One abrupt interface between two stoichiometric slabs in vacuum, at 0 K, with the film strained to the substrate. Indices are on the axes of each space group's standard setting. Each crystal was relaxed beforehand in r²SCAN+rVV10 in VASP. The learned potential PET-MAD ranked its faces and endings, and with D3 chose the arrangement, and but for magnetic metals and some other magnets set the film's thinning and inner displacements and each slab's far face, which DFT holds as they are. r²SCAN+rVV10 in our DFT code (PAW, 480 eV, dipole correction) relaxed up to 6 Å on each side of the interface, and the same atoms of each slab alone, for up to three pairs of endings. The values are those of the pair with the highest work of separation less the cost of its two cuts, which is the potential's less what the bare slabs gain in DFT. Band edges are those of the unstrained bulk crystals in HSE06, plus any spin–orbit shift from r²SCAN in VASP, lined up by the atoms' potentials in each slab's middle, and followed to the interface along any field there.", "check_against_measurements": {"summary": "The valence offsets were compared with published measurements on 103 pairs, whatever face was measured, and the conduction offsets on 40, many of them derived from measured gaps. They were 0.91 and 0.93 eV off (root mean square). Half of the valence offsets were within 0.38 eV, but 19 missed by over 1 eV, and the worst by 3.9 eV. Sorted afterwards, those with a face that is said to be made neutral by a partly filled plane, or with a warning of a field, did no better than predicting no change, and those with a gap of over 6 eV were about 1.2 eV off. The work and the dipole are unchecked. About a fifth of the library was added after this comparison: most of its magnets, ordered alloys and semimetals, every crystal of over 24 atoms, and those with Pr, Nd or a noble gas.", "properties": {"valence offset": {"bar": "missed, with a mean error in a change of 0.92 eV, against a bar of 0.35 and 1.76 for predicting no change", "least_change_taken_as_resolved": "0.95 eV"}, "conduction offset": {"bar": "missed, with a mean error in a change of 0.70 eV, against a bar of 0.35 and 1.42 for predicting no change", "least_change_taken_as_resolved": "0.95 eV"}}}, "known_limit": "Our DFT code often warns that a k-mesh, which is shifted off Γ, lacks the crystal's symmetry. For 107 bulk crystals with that warning, the HSE06 gaps were within 0.1 eV of VASP's. Its effect on the slabs is untested.", "warnings": ["Only those faces of La₂SiO₅ that have small cells were tried, so it may have one of lower energy.", "Nothing tests how far the two crystals would react in time, or whether this interface could be grown. Other faces, endings or oxygen contents can give very different values."], "caution": "Some of these results are doubtful; see the notes after them.", "substrate": {"formula": "La2SiO5", "space_group": "P2_1/c", "lattice_lengths_A": [9.279, 7.502, 7.012], "face": "(100)", "cells_in_the_ending": 1, "outer_planes_before_relaxing": "La₂O₂, O₂ at 0.4 Å, Si₂O₂ at 1.0 Å, O₄ at 2.6 Å", "on_the_relaxed_bare_face": "each element's outermost atom lies at a depth of 0.0 Å for O, 0.1 Å for La and 0.6 Å for Si", "hse06_gap_eV": 6.24, "r2scan_rvv10_gap_without_spin_orbit_coupling_eV": 5.07, "spin_orbit_coupling_included": true, "bare_ionisation_energy_eV": 6.05, "bare_electron_affinity_eV": -0.2}, "film": {"formula": "Ca2Ta2O7", "space_group": "Fd-3m", "lattice_lengths_A": [10.412, 10.412, 10.412], "face": "(100)", "cells_in_the_ending": 1, "outer_planes_before_relaxing": "O, CaTa at 1.3 Å, O at 2.0 Å, O₄ at 2.6 Å (the cut goes through a plane of O₅, and leaves it partly filled, with O)", "on_the_relaxed_bare_face": "each element's outermost atom lies at a depth of 0.0 Å for O, 1.4 Å for Ca and 1.4 Å for Ta", "note": "The lattice lengths are the unstrained crystal's, and the bare levels the strained film's.", "hse06_gap_eV": 3.71, "r2scan_rvv10_gap_without_spin_orbit_coupling_eV": 2.78, "spin_orbit_coupling_included": true, "bare_ionisation_energy_eV": 6.67, "bare_electron_affinity_eV": 2.96}, "fit": "1 cell of Ca₂Ta₂O₇(100) on 1 of La₂SiO₅(100), with [01-1] along [001], in 52.6 Å² and 173 atoms; the film is strained by +1.9% and −4.8% in the plane and +1.1% along its normal", "values": {"valence_offset_eV": 0.62, "conduction_offset_eV": -1.91, "work_of_separation_J_per_m2": 1.64, "shortest_distance_across_A": 1.97, "interface_dipole_eV": 1.24, "alignment": "straddling (type I), with the lower conduction edge in Ca₂Ta₂O₇ and the higher valence edge in Ca₂Ta₂O₇"}, "standard_errors": {}, "definitions": {"valence_offset_eV": "The film's valence edge less the substrate's.", "conduction_offset_eV": "The film's conduction edge less the substrate's.", "work_of_separation_J_per_m2": "The energy to part the interface into two relaxed slabs, with the film still strained.", "shortest_distance_across_A": "The shortest distance between an atom of the substrate and one of the film.", "interface_dipole_eV": "How far joining raises the film's levels against the substrate's, from where a common vacuum level puts them."}, "search": ["the learned potential PET-MAD, with D3's dispersion, relaxed 32 placings, and has a work of separation of 1.69 J/m² for this one", "La₂SiO₅ ends, before relaxing and in one cell of its face, in La₂O₂, O₂ at 0.4 Å, Si₂O₂ at 1.0 Å, O₄ at 2.6 Å", "Ca₂Ta₂O₇ ends, before relaxing and in one cell of its face, in O, CaTa at 1.3 Å, O at 2.0 Å, O₄ at 2.6 Å (the cut goes through a plane of O₅, and leaves it partly filled, with O)"], "other_endings": [], "bonding": "shortest distance across 1.97 Å (Ta–O, the film's atom first); contacts within 1.17 times their covalent radii and 0.7 Å of both atoms' shortest: Ta–O 3.8 per nm² at 1.97–2.07 Å, Ca–O 5.7 per nm² at 2.24–2.56 Å, O–La 7.6 per nm² at 2.27–2.80 Å", "structure": {"cell_A": [[7.012, 0.0, 0.0], [0.0, 7.502, 0.0], [0.0, 0.0, 60.48]], "symbols": "O O La La O O Si Si O O O O O O La La La La O O O O O O Si Si O O La La O O O O La La O O Si Si O O O O O O La La La La O O O O O O Si Si O O La La O O O O La La O O Si Si O O O O O O La La La La O O O O O O Si Si O O La La O O O Ca Ta O O O O O O Ca Ca Ta Ta O O O O O O O Ca Ca Ta Ta O O O O O O O Ca Ca Ta Ta O O O O O O O Ca Ca Ta Ta O O O O O O O Ca Ca Ta Ta O O O O O O O Ca Ca Ta Ta O O O O O O Ca Ta O", "substrate_atoms": 96, "positions_from_the_learned_potential_A": [[3.19, 2.06, 7.78], [6.69, 1.68, 7.79], [3.08, 4.42, 7.76], [6.58, 6.83, 7.75], [5.38, 4.18, 7.74], [1.88, 7.06, 7.73], [3.0, 0.57, 8.37], [6.5, 3.17, 8.37], [0.81, 4.18, 8.4], [4.32, 7.07, 8.4], [2.75, 0.82, 10.01], [6.26, 2.93, 10.02], [3.13, 4.63, 10.01], [6.64, 6.61, 10.01], [0.79, 4.69, 10.89], [4.3, 6.56, 10.89], [4.02, 2.74, 11.14], [0.52, 1.01, 11.13], [1.76, 2.82, 12.02], [5.26, 0.93, 12.02], [2.02, 6.49, 12.09], [5.53, 4.76, 12.09], [4.12, 3.22, 13.6], [0.61, 0.53, 13.6], [1.83, 6.92, 13.65], [5.33, 4.34, 13.65], [6.6, 3.47, 14.23], [3.09, 0.28, 14.23], [1.92, 2.6, 14.45], [5.43, 1.15, 14.45], [1.59, 5.65, 14.61], [5.09, 5.61, 14.61], [0.29, 1.86, 16.24], [3.79, 1.89, 16.24], [6.96, 4.91, 16.4], [3.46, 6.35, 16.4], [2.29, 4.03, 16.61], [5.79, 7.22, 16.61], [0.05, 0.58, 17.19], [3.55, 3.17, 17.19], [4.77, 4.28, 17.24], [1.26, 6.97, 17.24], [6.86, 0.99, 18.77], [3.36, 2.76, 18.77], [0.12, 4.7, 18.82], [3.62, 6.55, 18.82], [4.86, 4.69, 19.72], [1.36, 6.57, 19.72], [1.06, 2.82, 19.92], [4.57, 0.94, 19.92], [5.81, 2.8, 20.81], [2.3, 0.95, 20.81], [6.07, 6.51, 20.87], [2.57, 4.74, 20.87], [1.16, 3.22, 22.39], [4.66, 0.53, 22.39], [5.88, 6.92, 22.44], [2.37, 4.34, 22.44], [3.64, 3.47, 23.02], [0.13, 0.28, 23.02], [5.97, 2.6, 23.24], [2.47, 1.15, 23.24], [5.64, 5.65, 23.4], [2.13, 5.61, 23.4], [4.34, 1.86, 25.03], [0.83, 1.89, 25.03], [4.0, 4.91, 25.19], [0.5, 6.35, 25.19], [6.34, 4.03, 25.41], [2.83, 7.22, 25.41], [4.1, 0.58, 25.99], [0.59, 3.17, 25.99], [1.8, 4.28, 26.04], [5.31, 6.97, 26.04], [3.89, 0.99, 27.54], [0.36, 2.77, 27.54], [4.17, 4.68, 27.6], [0.65, 6.52, 27.6], [1.9, 4.73, 28.62], [5.44, 6.47, 28.53], [5.08, 2.73, 28.76], [1.58, 1.01, 28.57], [2.89, 2.89, 29.57], [6.33, 0.82, 29.62], [3.15, 6.66, 29.53], [6.56, 4.45, 29.74], [5.29, 2.88, 31.37], [1.8, 0.93, 30.96], [2.57, 6.96, 31.01], [6.44, 4.06, 31.32], [0.67, 3.35, 32.09], [3.8, 7.29, 32.03], [3.04, 2.55, 32.11], [6.69, 0.76, 32.1], [1.29, 6.05, 31.24], [5.96, 5.47, 32.09], [6.38, 1.43, 52.75], [6.45, 3.59, 51.44], [6.32, 0.29, 51.35], [4.68, 7.18, 50.99], [4.92, 4.04, 50.14], [6.54, 1.65, 50.07], [0.48, 6.3, 50.79], [2.5, 1.61, 50.2], [1.0, 3.92, 49.64], [4.43, 5.86, 49.03], [4.48, 2.17, 48.98], [1.22, 1.98, 49.02], [0.9, 5.71, 48.96], [1.04, 0.12, 48.31], [4.5, 0.23, 47.73], [6.54, 5.46, 47.76], [2.41, 2.51, 47.59], [2.4, 5.38, 47.82], [6.71, 2.53, 47.58], [4.5, 4.02, 47.13], [2.77, 0.25, 46.36], [6.27, 0.22, 46.4], [6.26, 3.89, 46.39], [2.76, 3.99, 46.34], [1.0, 4.0, 45.59], [1.0, 0.25, 45.01], [5.88, 2.57, 45.06], [3.13, 5.44, 45.06], [3.14, 2.56, 45.07], [5.87, 5.45, 45.07], [4.51, 0.25, 44.43], [1.0, 2.13, 43.74], [1.0, 5.88, 43.74], [4.5, 5.88, 43.74], [4.51, 2.13, 43.74], [4.5, 4.0, 43.04], [1.0, 4.0, 42.46], [3.13, 1.69, 42.41], [5.88, 6.31, 42.41], [5.88, 1.7, 42.4], [3.14, 6.31, 42.41], [1.0, 0.25, 41.89], [6.26, 4.0, 41.11], [2.75, 4.0, 41.1], [2.75, 0.25, 41.1], [6.26, 0.25, 41.11], [4.51, 0.25, 40.33], [4.51, 4.0, 39.75], [2.37, 6.32, 39.8], [6.63, 1.69, 39.8], [6.64, 6.31, 39.81], [2.37, 1.7, 39.81], [1.0, 4.0, 39.17], [4.47, 5.9, 38.49], [4.49, 2.11, 38.51], [1.02, 2.17, 38.51], [1.08, 5.95, 38.46], [1.04, 0.27, 37.76], [4.5, 0.27, 37.16], [6.61, 5.64, 37.05], [2.37, 2.52, 37.15], [2.36, 5.35, 37.25], [6.64, 2.43, 37.03], [4.54, 3.96, 36.86], [2.93, 0.39, 35.62], [6.37, 0.29, 35.97], [6.31, 4.08, 36.07], [2.91, 3.88, 35.82], [1.03, 3.96, 35.25], [0.9, 0.15, 34.03], [3.16, 5.59, 34.81], [3.36, 2.57, 34.59], [5.6, 4.52, 34.41], [5.07, 7.45, 34.15], [1.14, 5.4, 33.39], [4.48, 5.83, 33.35], [3.24, 4.78, 32.39]], "relaxed_positions_A": [[3.19, 2.06, 7.78], [6.69, 1.68, 7.79], [3.08, 4.42, 7.76], [6.58, 6.83, 7.75], [5.38, 4.18, 7.74], [1.88, 7.06, 7.73], [3.0, 0.57, 8.37], [6.5, 3.17, 8.37], [0.81, 4.18, 8.4], [4.32, 7.07, 8.4], [2.75, 0.82, 10.01], [6.26, 2.93, 10.02], [3.13, 4.63, 10.01], [6.64, 6.61, 10.01], [0.79, 4.69, 10.89], [4.3, 6.56, 10.89], [4.02, 2.74, 11.14], [0.52, 1.01, 11.13], [1.76, 2.82, 12.02], [5.26, 0.93, 12.02], [2.02, 6.49, 12.09], [5.53, 4.76, 12.09], [4.12, 3.22, 13.6], [0.61, 0.53, 13.6], [1.83, 6.92, 13.65], [5.33, 4.34, 13.65], [6.6, 3.47, 14.23], [3.09, 0.28, 14.23], [1.92, 2.6, 14.45], [5.43, 1.15, 14.45], [1.59, 5.65, 14.61], [5.09, 5.61, 14.61], [0.29, 1.86, 16.24], [3.79, 1.89, 16.24], [6.96, 4.91, 16.4], [3.46, 6.35, 16.4], [2.29, 4.03, 16.61], [5.79, 7.22, 16.61], [0.05, 0.58, 17.19], [3.55, 3.17, 17.19], [4.77, 4.28, 17.24], [1.26, 6.97, 17.24], [6.86, 0.99, 18.77], [3.36, 2.76, 18.77], [0.12, 4.7, 18.82], [3.62, 6.55, 18.82], [4.86, 4.69, 19.72], [1.36, 6.57, 19.72], [1.06, 2.82, 19.92], [4.57, 0.94, 19.92], [5.81, 2.8, 20.81], [2.3, 0.95, 20.81], [6.07, 6.51, 20.87], [2.57, 4.74, 20.87], [1.16, 3.22, 22.39], [4.66, 0.53, 22.39], [5.88, 6.92, 22.44], [2.37, 4.34, 22.44], [3.64, 3.47, 23.02], [0.13, 0.28, 23.02], [5.97, 2.6, 23.24], [2.47, 1.15, 23.24], [5.64, 5.65, 23.4], [2.13, 5.61, 23.4], [4.34, 1.86, 25.03], [0.83, 1.89, 25.03], [4.0, 4.91, 25.19], [0.5, 6.35, 25.19], [6.34, 4.03, 25.41], [2.83, 7.22, 25.41], [4.1, 0.58, 25.99], [0.59, 3.17, 25.99], [1.8, 4.28, 26.04], [5.31, 6.97, 26.04], [3.9, 0.99, 27.55], [0.36, 2.77, 27.56], [4.17, 4.67, 27.63], [0.65, 6.54, 27.62], [1.9, 4.73, 28.58], [5.43, 6.48, 28.52], [5.09, 2.74, 28.76], [1.59, 1.0, 28.57], [2.91, 2.9, 29.59], [6.34, 0.82, 29.65], [3.13, 6.63, 29.57], [6.57, 4.48, 29.76], [5.3, 2.9, 31.39], [1.81, 0.94, 30.97], [2.55, 6.97, 31.05], [6.45, 4.08, 31.34], [0.67, 3.37, 32.12], [3.8, 7.31, 32.05], [3.04, 2.59, 32.07], [6.7, 0.74, 32.08], [1.24, 6.11, 31.33], [5.95, 5.47, 32.12], [6.38, 1.43, 52.79], [6.44, 3.58, 51.48], [6.32, 0.28, 51.39], [4.68, 7.18, 51.03], [4.92, 4.04, 50.18], [6.54, 1.64, 50.12], [0.48, 6.29, 50.83], [2.5, 1.61, 50.24], [1.0, 3.92, 49.68], [4.43, 5.85, 49.08], [4.48, 2.17, 49.02], [1.22, 1.97, 49.06], [0.9, 5.71, 49.0], [1.04, 0.11, 48.36], [4.5, 0.23, 47.77], [6.54, 5.46, 47.8], [2.41, 2.5, 47.63], [2.4, 5.37, 47.86], [6.7, 2.52, 47.62], [4.5, 4.01, 47.17], [2.77, 0.24, 46.4], [6.27, 0.22, 46.44], [6.26, 3.89, 46.43], [2.76, 3.98, 46.38], [1.0, 3.99, 45.63], [1.0, 0.25, 45.05], [5.88, 2.56, 45.11], [3.13, 5.43, 45.1], [3.14, 2.55, 45.11], [5.87, 5.44, 45.11], [4.51, 0.25, 44.47], [1.0, 2.12, 43.78], [1.0, 5.87, 43.78], [4.5, 5.87, 43.78], [4.5, 2.12, 43.78], [4.5, 4.0, 43.08], [1.0, 4.0, 42.51], [3.13, 1.69, 42.45], [5.88, 6.31, 42.45], [5.88, 1.69, 42.45], [3.14, 6.31, 42.45], [1.0, 0.24, 41.93], [6.26, 3.99, 41.15], [2.75, 4.0, 41.15], [2.75, 0.25, 41.15], [6.26, 0.24, 41.15], [4.5, 0.24, 40.37], [4.5, 4.0, 39.79], [2.37, 6.31, 39.84], [6.63, 1.68, 39.84], [6.64, 6.3, 39.85], [2.37, 1.69, 39.85], [1.0, 4.0, 39.21], [4.47, 5.89, 38.52], [4.49, 2.1, 38.54], [1.03, 2.16, 38.53], [1.08, 5.93, 38.5], [1.04, 0.26, 37.83], [4.5, 0.26, 37.2], [6.61, 5.63, 37.1], [2.38, 2.51, 37.2], [2.36, 5.34, 37.3], [6.64, 2.43, 37.08], [4.55, 3.95, 36.91], [2.94, 0.4, 35.62], [6.38, 0.29, 35.98], [6.31, 4.08, 36.11], [2.91, 3.88, 35.85], [1.03, 3.95, 35.3], [0.89, 0.13, 34.09], [3.16, 5.58, 34.85], [3.36, 2.59, 34.6], [5.61, 4.57, 34.46], [5.02, 7.48, 34.19], [1.13, 5.4, 33.45], [4.48, 5.87, 33.37], [3.22, 4.83, 32.41]], "largest_force_eV_per_A": 0.076}, "notes_on_the_results": {"warnings": ["Ca₂Ta₂O₇'s bare levels, and so the dipole, are those of its partly filled plane, and may be far from a real surface's. So may the line-up, where the crystals hardly bond.", "The joined cell has rearranged, moving an atom of O in La₂SiO₅ by 1.7 Å and an atom of O in Ca₂Ta₂O₇ by 1.6 Å, and another search could end elsewhere.", "Alone, the slab of Ca₂Ta₂O₇ has rearranged, moving an atom of O by 1.6 Å. Its bare levels are that slab's, and the work is measured against it."]}, "run_times": ["structure search with the learned potential PET-MAD and D3 (173 atoms): 633 s on 16 vCPUs (AMD EPYC).", "r²SCAN+rVV10 potentials and edges of a bulk crystal in our DFT code, 2 runs (22 to 32 atoms): 8 to 19 s each on 16 vCPUs (AMD EPYC, Intel Xeon).", "HSE06 band edges of a bulk crystal in our DFT code, 2 runs (22 to 32 atoms): 12 to 15 s each on 60 vCPUs (AMD EPYC, Intel Xeon).", "r²SCAN+rVV10 relaxation of a slab in our DFT code, 3 runs (77 to 173 atoms): 207 to 488 s each on 16 vCPUs (Intel Xeon).", "r²SCAN+rVV10 single point of a slab in our DFT code, 3 runs (77 to 173 atoms): 140 to 528 s each on 16 vCPUs (Intel Xeon)."]}